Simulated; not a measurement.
{"film": "amorphous In–Ga oxide (In:Ga = 3:1)", "defect": "one Cl in place of an O", "method": "Plane-wave PAW DFT in our DFT code, at the one k-point (¼, ¼, ¼) and at the film's own fixed lattice. r²SCAN found the structures, with the middle of a smooth cutoff at 330 eV in the searches and then at 540 eV. HSE06, DD-PBE0 and HISS are single points at those structures, at 510 eV. DD-PBE0 has 1/ε∞ = 0.255 of exact exchange, by the film's calculated ε∞, and HISS is a double range-separated hybrid. An even number of electrons was relaxed without spin, and then tested for a lower magnetic state in r²SCAN, but not in the hybrids. \"HSE06, relaxed\" is no single point, but has each structure converged again in HSE06. At each charge DFT relaxed starting structures about the site. Where a first round of those gave a form of the wanted sort, with an even number of electrons, a learned potential proposed more. The lowest form of that sort was taken, which needn't be the lowest in the cell. Where hops were searched, it then settled, step by step, into any lower minimum that it reaches with its charge kept, either over less than 0.2 eV or, if that minimum is no hop away, by a way no higher than its lowest hop. The film wasn't annealed about it. At +1 it's the ion Cl⁻ at the chosen O's site, or within 2.5 Å of it. At −1, r²SCAN searched for a form that traps two further electrons on metals, of which one lies within 4.2 Å of that site or of the ion. Where there is none, or the level (+1/−1) lies over the conduction edge, it's a shallow donor as far as this search shows, and any such trap is at most metastable. Its starts had the ion at or beside its site, so that form and level are for an ion that has had no time to diffuse away. Parting into a neutral vacancy and a distant ion is often lower, and is estimated apart, where both were calculated. That adds the vacancy's formation energy to that of the added ion that is its cell's lowest in r²SCAN, with no interaction or barrier. Charge 0 wasn't searched, since all three traps of one electron that we tested gave it to the band in a larger cell. A hop moves the defect by over 1.5 Å, or changes which anions are bonded to each other. It keeps its charge all the way, and in r²SCAN has a barrier back of at least 0.15 eV. Ways on which the charge leaves for a band weren't aimed at, and don't count. A move of under 2.5 Å counts only if the ion both loses a metal and gains one. Changing places with an O was hardly searched. A hop may only cross the void that it's in, and leaving that can take several times as much, so the lowest doesn't show how mobile it is. Its hops were aimed at places between the film's atoms. Most leave its own site vacant, though an O may move in. Those by way of a second vacancy, which may be far lower, weren't searched. A hop's barrier is r²SCAN's highest saddle over the start, with no zero-point energy or correction for images. Where it has several, those within 0.1 eV of that one were tested too, and some lower ones, as where its prefactor is large. Its rate adds the waiting time over any of them that lengthens the wait by a quarter or more in some method. An untested one may still be the slowest. A rate is along that one way, and counts no time in any minimum but the start. A hop's end may fall further. A single hop may be undone, so these aren't the activation energies of diffusion. Rates are from harmonic transition-state theory with quantum modes and no thermal expansion, times Skodje and Truhlar's tunnelling factor for a parabolic barrier. A prefactor is one saddle's rate divided by exp(−barrier/kT), so it includes the zero-point energy, which the barrier leaves out. Every method's rate has r²SCAN's prefactor, in which any other mode within 15 cm⁻¹ of zero counts as 15. A hop is a site's lowest of its sort in r²SCAN, even where the defect would sooner ionise. A site has no value where none of that sort was converged, and may have none where its search suggests a lower one, so those that have one needn't be typical. Nor has it one in a method in which the hop is shallow, with a filled level at its start or a counted saddle over the conduction edge or within 0.3 eV of it. Of a site's hops that end with the same sort of bonds among anions, only the lowest counts, and none does where a lower way was left unjoined. Two sites that lead to one form and hop count once. Each quantity is over the sites that have it in all the methods shown, if there are at least four, and a method that lacks over a fifth of its sites isn't shown. Any groups are by the metals about the defect's anion at the start.", "film's_making": "The film is modelled by 8 cubic, periodic and stoichiometric cells of 180 atoms, with no surface and no hydrogen of their own. A learned potential cooled each from a melt, at 10 K/ps from 1,900 to 700 K, at no pressure. r²SCAN relaxed the cells to zero pressure, though a cube keeps a shear stress of about 1 GPa, and aged them: it put a vacancy (neutral, and +2) or a proton at each O, or a hydride beside each metal atom, relaxed, undid that and relaxed again, and kept any form that was over 0.04 eV lower with no O–O or metal–metal bond. A wider search can still find lower ones. A sputtered or ALD film isn't made so, and its structure may differ.", "known_errors": {"hops": "At 14 sites of seven such defects in two compositions, r²SCAN's search was repeated with about twice the starts and paths. Two, of F and Cl in an O's place, found lower starts and hadn't ended. Of the others' 14 lowest barriers, eight stayed within 0.05 eV, and six fell, by 3 to 23%, so a lower hop is often missed. Converged again in cells four times as large, in r²SCAN at the lower cutoff, 13 barriers moved by 0.06 eV (root mean square; 4% of their mean), and one of them by about 20%. Another, which moves 26 atoms, didn't converge there. At the same structures, 94 r²SCAN barriers, none of them O₂'s, differed in VASP by 0.05 eV (root mean square; 4% of their mean), and the oxide ion's by 9%. Against the RPA at the same structures, 131 barriers of F, Cl, N₂ and the oxide ion differed by 8% in r²SCAN, 4% in HSE06, 5% in DD-PBE0 and 14% in HISS (root mean squares, over their mean of 1.3 eV). These defects' prefactors weren't tested, and nor was the harmonic approximation."}, "lab_check": {"hops": "We know of no measured barrier or rate that is surely this defect's, so these values are unchecked."}, "density_g/cm³": 6.51, "sites": "8 in 8 cells, each an O that was chosen at random, apart from its cell's others", "sites_at_which_a_hop_was_found,_by_charge": {"+1": 8}, "the barrier of the lowest hop found at charge +1 (Cl moves to another place), in eV": {"sites": 8, "mean": {"r²SCAN": 1.29, "HSE06": 1.27, "DD-PBE0": 1.27, "HISS": 1.31}, "standard_deviation": {"r²SCAN": 0.46, "HSE06": 0.44, "DD-PBE0": 0.44, "HISS": 0.52}, "least": {"r²SCAN": 0.69, "HSE06": 0.84, "DD-PBE0": 0.85}, "most": {"r²SCAN": 1.98, "HSE06": 2.08, "DD-PBE0": 2.09, "HISS": 2.36}}, "log10 of the rate per second of the lowest hop found at charge +1 (Cl moves to another place), at 100 °C": {"sites": 8, "mean": {"r²SCAN": -4.8, "HSE06": -4.7, "DD-PBE0": -4.8, "HISS": -5.6}, "standard_deviation": {"r²SCAN": 6.2, "HSE06": 5.6, "DD-PBE0": 5.6, "HISS": 6.0}}, "log10 of the rate per second of the lowest hop found at charge +1 (Cl moves to another place), at 250 °C": {"sites": 8, "mean": {"r²SCAN": 0.2, "HSE06": 0.3, "DD-PBE0": 0.2, "HISS": -0.3}, "standard_deviation": {"r²SCAN": 4.4, "HSE06": 4.0, "DD-PBE0": 4.0, "HISS": 4.2}}, "log10 of the rate per second of the lowest hop found at charge +1 (Cl moves to another place), at 400 °C": {"sites": 8, "mean": {"r²SCAN": 3.0, "HSE06": 3.1, "DD-PBE0": 3.0, "HISS": 2.6}, "standard_deviation": {"r²SCAN": 3.4, "HSE06": 3.1, "DD-PBE0": 3.1, "HISS": 3.3}}}